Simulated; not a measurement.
{"subject": "Segregation of N to the Σ17 (410)[001] symmetric tilt boundary of Cu (fcc)", "series": ["Guests at the Σ17 (410)[001] symmetric tilt boundary of Cu (fcc), in which the guest changes", "N at the grain boundaries of Cu (fcc), in which the boundary changes", "N at the Σ17 (410)[001] symmetric tilt boundary of fcc metals, in which the host changes"], "method": "Plane-wave PAW r²SCAN, at a cutoff of 510 eV, with no spin–orbit coupling, zero-point energy or entropy. The periodic cell has 162 sites and one guest for every 0.79 nm² of the boundary, 9.1 Å from its images. Its size is fixed, and its second boundary, whose atoms are held, is 12.0 Å away. The learned potential PET-MAD proposed forms at the boundary from 64 starts. r²SCAN relaxed 6 of those forms, mostly the likeliest to be lowest. The perfect crystal, in a cell of 108 sites, was searched likewise. The starts had the guest both on sites and in holes, and an atom that it replaces goes to the perfect crystal. A guest beside a vacancy wasn't tried, and a large one may lie lower there. Relaxations ran to 0.015 eV/Å, looser than the program's default, on 4 k-points with a Gaussian smearing of 0.25 eV. Each energy is a single point on 32 k-points, at a smearing of 0.15 eV, with a search for lower electronic states, extrapolated to no smearing. In those the program solves a few k-points and interpolates to the rest, which isn't its default, and the search's trials take a coarser mesh. The other cells' meshes are about as dense. The other methods are such single points on r²SCAN's lowest structures, scaled to their own volume of Cu: PBEsol (480 eV, lengths × 0.9964) and RPBE (480 eV, lengths × 1.0269). Neighbours are an element's atoms up to 1.25 times as far as its nearest. A segregation energy is a form's energy less that of the guest's lowest form in the perfect crystal, so a negative one means that the boundary binds it. Whether the guest would dissolve or precipitate isn't tested.", "known_errors": "In our tests on 14 cases in metals, twice the area moved the lowest segregation energy by 0.04 eV on average (6% of the mean size, and at most 0.20 eV), and the change in the work of separation by 0.05 eV on average (5% of the mean size, and at most 0.39 eV). Harder searches on other potentials found a form over 0.05 eV lower, in the bulk or at the boundary, in none of 40 random cases, and on the faces in 1 of 40.", "lab_check": "This sort missed its lab check, of segregation energies in metals. Differences between guests' enthalpies in one metal were off by 0.43 eV, or 139% of their measured size. The median of three of our higher-energy boundaries stood for a polycrystal. Ours is the lowest site's energy at 0 K, while a measurement is made hot, and averages over many sites.", "clean_boundary": {"method": "r²SCAN", "crystal": "fcc", "sigma": 17, "disorientation_deg": 28.07, "energy_J_m2": 0.984, "excess_volume_A": 0.25, "work_of_separation_J_m2": 2.79, "roomiest_hole_radius_A": 2.03, "roomiest_hole_radius_in_the_bulk_A": 1.79, "repeat_in_coincidence_cells": 1, "found_by": "A search of 1,750 trials on interatomic potentials, ranked by the learned PET-MAD, varied the grains' slide, the boundary's number of atoms and its repeat, at the crystal's composition. r²SCAN relaxed the lowest candidates, and this is the lowest of those that ended soundly, or the simplest that ties with it."}, "in_the_perfect_crystal": [{"form": "interstitial", "r²SCAN": {"nearest_site_of_the_clean_cell_A": 1.79, "guest_to_neighbours_A": {"Cu": [1.91, 1.91, 1.91, 1.91, 1.91, 1.91]}, "guest_Voronoi_volume_A3": 7.0, "largest_move_of_the_host_A": 0.13, "guest_Bader_charge_e": -1.26}}, {"form": "off its site, with one Cu site left empty 1.6 Å away", "r²SCAN": {"site_without_the_guest": {"neighbours": "12 Cu at a mean 2.53 Å", "Voronoi_volume_A3": 11.4}, "guest_off_that_site_A": 1.63, "guest_to_neighbours_A": {"Cu": [1.88, 1.89, 1.89, 1.89, 1.98]}, "guest_Voronoi_volume_A3": 9.6, "largest_move_of_the_host_A": 0.1, "guest_Bader_charge_e": -1.16, "above_the_lowest_eV": 0.8}}], "at_the_boundary": [{"form": "interstitial, 0.2 Å from the plane", "such_places_per_nm2": 3.79, "r²SCAN": {"nearest_site_of_the_clean_cell_A": 1.79, "guest_to_neighbours_A": {"Cu": [1.92, 1.97, 1.98, 1.99, 2.01, 2.1]}, "guest_Voronoi_volume_A3": 8.0, "largest_move_of_the_host_A": 0.29, "guest_Bader_charge_e": -1.26, "segregation_energy_eV": -1.07}}, {"form": "interstitial, 1.5 Å from the plane", "such_places_per_nm2": 7.59, "r²SCAN": {"nearest_site_of_the_clean_cell_A": 1.53, "guest_to_neighbours_A": {"Cu": [1.93, 1.96, 1.99, 2.0, 2.02]}, "guest_Voronoi_volume_A3": 8.6, "largest_move_of_the_host_A": 0.4, "guest_Bader_charge_e": -1.18, "segregation_energy_eV": -0.6}}, {"form": "interstitial, on the plane", "such_places_per_nm2": 3.79, "r²SCAN": {"nearest_site_of_the_clean_cell_A": 1.7, "guest_to_neighbours_A": {"Cu": [1.93, 1.93, 1.94, 1.98, 1.98, 1.99]}, "guest_Voronoi_volume_A3": 7.7, "largest_move_of_the_host_A": 0.27, "guest_Bader_charge_e": -1.24, "segregation_energy_eV": -0.53}}, {"form": "interstitial, on the plane", "such_places_per_nm2": 3.79, "r²SCAN": {"nearest_site_of_the_clean_cell_A": 1.89, "guest_to_neighbours_A": {"Cu": [2.01, 2.12, 2.12, 2.12, 2.13, 2.13, 2.14]}, "guest_Voronoi_volume_A3": 8.3, "largest_move_of_the_host_A": 0.12, "guest_Bader_charge_e": -1.18, "segregation_energy_eV": -0.38}}, {"form": "interstitial, 0.9 Å from the plane", "such_places_per_nm2": 7.59, "r²SCAN": {"nearest_site_of_the_clean_cell_A": 1.66, "guest_to_neighbours_A": {"Cu": [1.92, 1.92, 1.92, 1.94, 2.01]}, "guest_Voronoi_volume_A3": 8.9, "largest_move_of_the_host_A": 0.37, "guest_Bader_charge_e": -1.15, "segregation_energy_eV": -0.38}}, {"form": "in place of Cu, on the plane (the tightest site)", "such_places_per_nm2": 3.79, "r²SCAN": {"site_without_the_guest": {"neighbours": "10 Cu at a mean 2.42 Å", "Voronoi_volume_A3": 10.8}, "guest_off_that_site_A": 0.69, "guest_to_neighbours_A": {"Cu": [1.94, 1.95, 2.08, 2.08, 2.09, 2.09]}, "guest_Voronoi_volume_A3": 9.0, "largest_move_of_the_host_A": 0.32, "guest_Bader_charge_e": -1.15, "segregation_energy_eV": -0.24}}], "lowest_form": {"segregation_energy_eV": {"r²SCAN": -1.07, "PBEsol": -1.02, "RPBE": -0.84}, "agreement": "The methods agree on the sign. In r²SCAN, PBEsol and RPBE the boundary binds the guest. They span 0.23 eV, or 21% of the largest."}, "cohesion": {"method": "The cell is parted at the weakest cut that was found for the clean boundary (others may be as weak) by 13 Å of vacuum, with a dipole correction, and relaxed. The change in the work of separation is the guest's energy on the faces less that in its lowest form at the boundary (Rice and Wang's measure), so a positive one strengthens it and a negative one embrittles it. This is ideal brittle parting, with no plasticity, and it matters only as far as the guest gathers there. r²SCAN relaxed 3 of the potential's forms on the faces.", "lab_check": "This sort passed its lab check, of the sign of a guest's effect on cohesion in metals. Most of those measurements are loose, and the size of the change is unchecked.", "with_the_guest_in_its_lowest_form_on_or_just_under_either_face": {"form": "added, 0.3 Å beneath the outermost plane of a face", "r²SCAN": {"guest_to_neighbours_A": {"Cu": [1.88, 1.89, 1.89, 1.9, 2.21]}, "largest_move_of_the_host_A": 0.14, "guest_Bader_charge_e": -1.19, "change_in_work_function_eV": 0.07, "segregation_energy_eV": -1.51}, "change_in_work_of_separation_eV_per_guest": {"r²SCAN": -0.45, "PBEsol": -0.51, "RPBE": -0.49}, "at_this_coverage": {"r²SCAN": {"J_m2": -0.09, "percent_of_the_clean_work": -3.3}}, "agreement": "The methods agree on the sign. In r²SCAN, PBEsol and RPBE it lowers the work of separation of the boundary. They span 0.06 eV, or 12% of the largest."}, "with_the_guest_left_where_that_cut_finds_it": "the same form"}, "structure": {"about": "The lowest form at the boundary, relaxed in r²SCAN, in Å, from the guest outwards. The boundary is normal to z.", "cell": [[5.363, -7.371, 0.0], [5.363, 7.371, 0.0], [0.0, 0.0, 23.923]], "atoms": "N 0.00 0.00 0.00; Cu 0.00 1.61 1.05; Cu 0.01 -1.95 -0.22; Cu -1.93 -0.12 -0.45; Cu 1.94 -0.11 -0.41; Cu 0.00 1.48 -1.36; Cu 0.00 -0.60 2.01; Cu 0.00 -0.66 -2.51; Cu 1.80 -2.26 1.67; Cu -1.80 -2.26 1.67; Cu 1.81 1.13 2.60; Cu -1.81 1.13 2.61; Cu 1.82 -2.26 -2.09; Cu -1.82 -2.26 -2.09; Cu -1.82 1.06 -2.95; Cu 1.82 1.07 -2.95; Cu 0.00 3.66 -0.21; Cu -3.54 1.51 0.95; Cu 3.55 1.52 0.96; Cu 1.79 3.33 1.35; Cu -1.79 3.33 1.35; Cu -3.61 -1.94 -0.21; Cu 3.61 -1.94 -0.21; Cu -1.79 3.26 -1.74; Cu 1.79 3.26 -1.74; Cu -1.80 -3.72 -0.21; Cu 3.57 -0.62 2.00; Cu 1.80 -3.72 -0.21; Cu -3.57 -0.62 2.00; Cu -3.65 1.51 -1.37; Cu 3.65 1.51 -1.36; Cu 0.00 2.94 3.05; Cu 0.00 -4.08 1.31; Cu 0.00 0.70 4.25; Cu -1.78 -1.02 3.83; Cu 1.78 -1.02 3.83; Cu 0.00 -2.72 3.41; Cu 3.61 -0.63 -2.41; Cu -3.62 -0.63 -2.41; Cu 0.00 -4.05 -1.74; Cu 0.00 2.85 -3.40; Cu 0.00 0.68 -4.65; Cu 0.00 -2.75 -3.85; Cu 1.81 -1.04 -4.25; Cu -1.81 -1.04 -4.25; Cu 0.00 5.14 1.66; Cu 0.00 5.08 -2.09; Cu 3.59 0.69 4.25; Cu -3.59 0.69 4.25; Cu 1.79 2.46 4.73; Cu -1.80 2.46 4.73; Cu -1.78 -4.47 3.01; Cu 1.78 -4.47 3.01; Cu 0.00 -1.44 5.59; Cu 3.57 0.68 -4.67; Cu 1.79 -4.49 -3.43; Cu -1.79 -4.49 -3.43; Cu -3.58 0.68 -4.67; Cu -1.79 2.42 -5.11; Cu 1.78 2.43 -5.11; Cu 1.80 4.66 3.44; Cu -1.80 4.66 3.44; Cu 0.00 -1.46 -5.99; Cu 1.78 0.28 5.99; Cu -1.79 0.28 5.99; Cu 1.78 4.62 -3.83; Cu -1.78 4.62 -3.84; Cu 1.78 -3.17 5.16; Cu -1.78 -3.17 5.17; Cu 1.78 0.26 -6.40; Cu -1.79 0.26 -6.40; Cu 1.79 -3.19 -5.57; Cu -1.80 -3.19 -5.57; Cu 0.00 4.21 5.18; Cu 0.00 2.00 6.42; Cu 0.00 -6.28 2.52; Cu 3.57 -1.45 5.59; Cu -3.57 -1.45 5.59; Cu 0.00 -4.92 4.70; Cu 0.00 4.17 -5.56; Cu 0.00 -6.27 -3.01; Cu 0.00 1.98 -6.82; Cu 0.00 -4.93 -5.13; Cu 3.58 -1.47 -6.00; Cu -3.59 -1.47 -6.00; Cu 0.00 7.31 -0.09; Cu 0.00 6.34 3.83; Cu 3.58 2.00 6.42; Cu 0.00 6.33 -4.24; Cu -3.59 2.00 6.42; Cu -0.01 -0.15 7.74; Cu -0.01 -3.62 6.88; Cu 1.78 -1.87 7.33; Cu -1.79 -1.87 7.33; Cu 3.57 1.99 -6.83; Cu -3.58 1.99 -6.83; Cu 1.79 3.76 6.88; Cu -1.80 3.75 6.88; Cu -0.01 -3.63 -7.28; Cu -0.01 -0.16 -8.15; Cu 1.78 -1.88 -7.74; Cu -1.80 -1.88 -7.74; Cu 1.78 3.73 -7.28; Cu -1.79 3.73 -7.28; Cu 1.78 1.55 8.15; Cu -1.80 1.55 8.15; Cu 3.57 -0.15 7.74; Cu -3.58 -0.15 7.74; Cu 1.78 1.54 -8.56; Cu -1.79 1.54 -8.56; Cu 3.57 -0.16 -8.15; Cu -3.59 -0.16 -8.15; Cu -0.01 3.29 8.56; Cu -0.01 5.51 7.34; Cu -0.01 -7.10 5.99; Cu -0.01 -2.26 9.03; Cu -0.01 5.49 -7.74; Cu -0.01 3.28 -8.96; Cu -0.01 -7.11 -6.40; Cu 1.78 -4.08 8.56; Cu -1.79 -4.08 8.56; Cu -0.01 -2.27 -9.43; Cu 1.78 -0.56 9.57; Cu -1.80 -0.56 9.57; Cu -0.01 1.05 9.91; Cu 3.56 -2.26 9.03; Cu -3.58 -2.26 9.03; Cu 1.78 -4.09 -8.97; Cu -1.80 -4.09 -8.96; Cu -0.01 -5.83 8.15; Cu 1.78 -0.57 -9.97; Cu -1.80 -0.57 -9.97; Cu 3.57 -2.27 -9.43; Cu -3.59 -2.27 -9.43; Cu -0.01 -5.83 -8.56; Cu -0.01 1.05 -10.31; Cu 3.57 1.05 9.91; Cu -3.59 1.05 9.91; Cu 1.78 2.89 10.23; Cu -1.80 2.89 10.23; Cu 3.57 1.05 -10.31; Cu -3.59 1.05 -10.31; Cu 1.78 -2.70 10.61; Cu -1.80 -2.70 10.61; Cu 1.78 2.89 -10.63; Cu -1.80 2.89 -10.63; Cu -0.01 -4.48 10.23; Cu 1.78 -2.70 -11.01; Cu -1.80 -2.70 -11.01; Cu -0.01 -4.48 -10.63; Cu -0.01 4.67 10.61; Cu -0.01 6.81 9.57; Cu -0.01 -1.12 11.76; Cu 1.78 0.73 11.76; Cu -1.80 0.73 11.76; Cu -0.01 4.67 -11.01; Cu -0.01 2.53 11.76; Cu -0.01 6.80 -9.97; Cu 3.57 -1.12 11.76; Cu -3.59 -1.12 11.76; Cu 1.78 -4.84 11.76; Cu -1.80 -4.84 11.76; Cu -0.01 -6.64 11.76"}, "run_times": ["relaxations with the learned potential PET-MAD, which propose the guest's sites, 4 runs (108 to 162 atoms): 190 to 489 s each on 16 vCPUs (AMD EPYC).", "r²SCAN relaxation, 3 runs (108 to 109 atoms): 95 to 154 s each on 8 vCPUs (AMD EPYC).", "r²SCAN single point, with a search for lower electronic states, in the DFT code, 2 runs (108 to 162 atoms): 36 to 99 s each on one H200.", "r²SCAN single point, with a search for lower electronic states, in the DFT code, 9 runs (108 to 163 atoms): 411 to 1,760 s each on 16 vCPUs (AMD EPYC, Intel Xeon).", "PBEsol stresses of the perfect crystal, for its lattice, in the DFT code (1 atoms): 4 s on 16 vCPUs (AMD EPYC).", "PBEsol single point, with a search for lower electronic states, in the DFT code, 2 runs (108 to 109 atoms): 22 to 26 s each on one H200.", "RPBE stresses of the perfect crystal, for its lattice, in the DFT code (1 atoms): 5 s on 16 vCPUs (AMD EPYC).", "RPBE single point, with a search for lower electronic states, in the DFT code (109 atoms): 30 s on one H200.", "RPBE single point, with a search for lower electronic states, in the DFT code, 3 runs (108 to 162 atoms): 30 to 43 s each on one H100.", "r²SCAN relaxation, 12 runs (162 to 163 atoms): 157 to 456 s each on 16 vCPUs (AMD EPYC, AMD EPYC 9755, Intel Xeon, Intel Xeon 6975P-C).", "PBEsol single point, with a search for lower electronic states, in the DFT code (163 atoms): 604 s on 16 vCPUs (Intel Xeon).", "PBEsol single point, with a search for lower electronic states, in the DFT code, 3 runs (162 to 163 atoms): 29 to 42 s each on one H100.", "RPBE single point, with a search for lower electronic states, in the DFT code (163 atoms): 856 s on 16 vCPUs (Intel Xeon).", "r²SCAN relaxation (162 atoms): 13 s on one H200.", "r²SCAN relaxation (161 atoms): 12 s on one H100.", "r²SCAN single point, with a search for lower electronic states, in the DFT code, 2 runs (163 atoms): 1,052 to 1,178 s each on 32 vCPUs (AMD EPYC, Intel Xeon).", "RPBE single point, with a search for lower electronic states, in the DFT code (163 atoms): 702 s on 32 vCPUs (AMD EPYC)."]}